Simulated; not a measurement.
{"series": "The 180° wall on (31-40), an IDB* with a kink every 3½ cells, whose step moves those kinks, in bulk GaN that is strained across its polar axis", "what_changes": "the biaxial strain", "about": "These values are gathered from the members' own records, and the series may have further members that aren't given here. A pair of members is compared in the methods that have both. The methods disagree on it if two put it in opposite orders, each by more than any stated margin, and it's otherwise too close to tell if one is within that margin. Signs are counted likewise. A percentage is null where the mean size is within the margin. Agreement between methods doesn't show that they're right.", "quantities": [{"quantity": "the wall's energy, in mJ/m²", "methods_and_checks": ["Plane-wave PAW DFT at 0 K in the DFT code. r²SCAN+rVV10, r²SCAN and PBEsol each have their own structures, and the LDA and HSE06 are single points on the first's, scaled to their own lattices. No directly measured wall energy was found to check these against."], "members": [{"member": "−4%", "r²SCAN+rVV10": 476.5, "r²SCAN": 446.8, "PBEsol": 444.6, "LDA": 486.1, "HSE06": 431.4}, {"member": "−3%", "r²SCAN+rVV10": 452.6, "r²SCAN": 424.6, "PBEsol": 422.4, "LDA": 461.6, "HSE06": 409.8}, {"member": "−2%", "r²SCAN+rVV10": 428.5, "r²SCAN": 402.3, "PBEsol": 399.7, "LDA": 436.9, "HSE06": 388.1}, {"member": "−1%", "r²SCAN+rVV10": 404.5, "r²SCAN": 380.1, "PBEsol": 377.2, "LDA": 412.2, "HSE06": 367.0}, {"member": "0%", "r²SCAN+rVV10": 381.1, "r²SCAN": 358.4, "PBEsol": 355.3, "LDA": 387.8, "HSE06": 346.4}, {"member": "+1%", "r²SCAN+rVV10": 358.7, "r²SCAN": 337.8, "PBEsol": 334.0, "LDA": 364.5, "HSE06": 326.6}, {"member": "+2%", "r²SCAN+rVV10": 337.0, "r²SCAN": 317.6, "PBEsol": 313.4, "LDA": 341.8, "HSE06": 307.2}, {"member": "+3%", "r²SCAN+rVV10": 316.3, "r²SCAN": 298.5, "PBEsol": 293.8, "LDA": 320.2, "HSE06": 288.9}, {"member": "+4%", "r²SCAN+rVV10": 296.7, "r²SCAN": 280.4, "PBEsol": 275.2, "LDA": 299.7, "HSE06": 271.7}, {"member": "+5%", "r²SCAN+rVV10": 278.2, "r²SCAN": 263.2, "PBEsol": 257.5, "LDA": 280.2, "HSE06": 255.2}], "agreement": {"margin": 2.0, "all methods": {"on_each_member's_sign": {"agree": 10, "disagree": 0}, "on_each_pair's_order": {"agree": 45, "disagree": 0}}, "r²SCAN against r²SCAN+rVV10": {"on_each_member's_sign": {"agree": 10, "disagree": 0}, "on_each_pair's_order": {"agree": 45, "disagree": 0}, "mean_difference": -22.0, "mean_absolute_difference_as_percent_of_the_mean_size": 5.9, "mean_absolute_difference_in_changes_between_members_as_percent_of_their_mean_size": 7.5}, "PBEsol against r²SCAN+rVV10": {"on_each_member's_sign": {"agree": 10, "disagree": 0}, "on_each_pair's_order": {"agree": 45, "disagree": 0}, "mean_difference": -25.7, "mean_absolute_difference_as_percent_of_the_mean_size": 6.9, "mean_absolute_difference_in_changes_between_members_as_percent_of_their_mean_size": 5.6}, "LDA against r²SCAN+rVV10": {"on_each_member's_sign": {"agree": 10, "disagree": 0}, "on_each_pair's_order": {"agree": 45, "disagree": 0}, "mean_difference": 6.09, "mean_absolute_difference_as_percent_of_the_mean_size": 1.6, "mean_absolute_difference_in_changes_between_members_as_percent_of_their_mean_size": 3.9}, "HSE06 against r²SCAN+rVV10": {"on_each_member's_sign": {"agree": 10, "disagree": 0}, "on_each_pair's_order": {"agree": 45, "disagree": 0}, "mean_difference": -33.8, "mean_absolute_difference_as_percent_of_the_mean_size": 9.1, "mean_absolute_difference_in_changes_between_members_as_percent_of_their_mean_size": 11.3}}}, {"quantity": "the barrier to one step of the whole wall, in mJ/m²", "methods_and_checks": ["Plane-wave PAW DFT at 0 K in the DFT code. r²SCAN+rVV10, r²SCAN and PBEsol each have their own structures, and the LDA and HSE06 are single points on the first's, scaled to their own lattices. These barriers are for a periodic cell, and none has been checked against a measurement. In AlN eight defects' effects on one changed by 100% of their mean size, on average, in a cell of twice the area."], "members": [{"member": "−4%", "r²SCAN+rVV10": 219.1, "r²SCAN": 215.3, "PBEsol": 210.4, "LDA": 225.0, "HSE06": 216.2}, {"member": "−3%", "r²SCAN+rVV10": 199.2, "r²SCAN": 196.2, "PBEsol": 191.3, "LDA": 204.4, "HSE06": 196.9}, {"member": "−2%", "r²SCAN+rVV10": 181.9, "r²SCAN": 179.6, "PBEsol": 174.5, "LDA": 186.3, "HSE06": 180.3}, {"member": "−1%", "r²SCAN+rVV10": 166.8, "r²SCAN": 165.2, "PBEsol": 160.0, "LDA": 170.5, "HSE06": 165.7}, {"member": "0%", "r²SCAN+rVV10": 153.8, "r²SCAN": 152.7, "PBEsol": 147.3, "LDA": 156.8, "HSE06": 153.1}, {"member": "+1%", "r²SCAN+rVV10": 142.3, "r²SCAN": 141.7, "PBEsol": 136.1, "LDA": 144.7, "HSE06": 142.1}, {"member": "+2%", "r²SCAN+rVV10": 132.2, "r²SCAN": 132.2, "PBEsol": 126.4, "LDA": 134.1, "HSE06": 132.5}, {"member": "+3%", "r²SCAN+rVV10": 123.4, "r²SCAN": 123.8, "PBEsol": 117.9, "LDA": 124.7, "HSE06": 124.1}, {"member": "+4%", "r²SCAN+rVV10": 115.4, "r²SCAN": 116.3, "PBEsol": 110.2, "LDA": 116.4, "HSE06": 116.6}, {"member": "+5%", "r²SCAN+rVV10": 108.6, "r²SCAN": 109.6, "PBEsol": 103.3, "LDA": 109.0, "HSE06": 110.1}], "agreement": {"margin": 2.0, "all methods": {"on_each_member's_sign": {"agree": 10, "disagree": 0}, "on_each_pair's_order": {"agree": 45, "disagree": 0}}, "r²SCAN against r²SCAN+rVV10": {"on_each_member's_sign": {"agree": 10, "disagree": 0}, "on_each_pair's_order": {"agree": 45, "disagree": 0}, "mean_difference": -1.01, "mean_absolute_difference_as_percent_of_the_mean_size": 1.0, "mean_absolute_difference_in_changes_between_members_as_percent_of_their_mean_size": 4.5}, "PBEsol against r²SCAN+rVV10": {"on_each_member's_sign": {"agree": 10, "disagree": 0}, "on_each_pair's_order": {"agree": 45, "disagree": 0}, "mean_difference": -6.53, "mean_absolute_difference_as_percent_of_the_mean_size": 4.2, "mean_absolute_difference_in_changes_between_members_as_percent_of_their_mean_size": 3.1}, "LDA against r²SCAN+rVV10": {"on_each_member's_sign": {"agree": 10, "disagree": 0}, "on_each_pair's_order": {"agree": 45, "disagree": 0}, "mean_difference": 2.92, "mean_absolute_difference_as_percent_of_the_mean_size": 1.9, "mean_absolute_difference_in_changes_between_members_as_percent_of_their_mean_size": 5.0}, "HSE06 against r²SCAN+rVV10": {"on_each_member's_sign": {"agree": 10, "disagree": 0}, "on_each_pair's_order": {"agree": 45, "disagree": 0}, "mean_difference": -0.51, "mean_absolute_difference_as_percent_of_the_mean_size": 0.8, "mean_absolute_difference_in_changes_between_members_as_percent_of_their_mean_size": 4.0}}}]}